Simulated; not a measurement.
{"film": "amorphous In–Ga–Zn oxide (In:Ga:Zn = 2:1:3)", "defect": "a doubly ionised oxygen vacancy", "series": "Oxygen vacancies in whole cells of amorphous In–Ga–Zn oxides, from film to film", "method": "Plane-wave PAW DFT in our DFT code, at the one k-point (¼, ¼, ¼) and at the film's own fixed lattice. r²SCAN found the structures, with the middle of a smooth cutoff at 330 eV in the searches and then at 540 eV. HSE06, DD-PBE0 and HISS are single points at those structures, at 510 eV. DD-PBE0 has 1/ε∞ = 0.26 of exact exchange, by the film's calculated ε∞, and HISS is a double range-separated hybrid. An even number of electrons was relaxed without spin, and then tested for a lower magnetic state in r²SCAN, but not in the hybrids. \"HSE06, relaxed\" has each structure converged again in HSE06. The search alone was at the k-point (½, ½, ½). A site is named by the metals about its O in the perfect film. A vacancy's site is the O's place that is left over when all O are matched to those by the least movement. The vacancy was relaxed at every O, and again with each near O halfway into it. Further starts came from a learned potential, which relaxed nine hard shakes at every O, and annealed the 16 lowest sites for 16 ps at up to 900 K. The neutral vacancy was relaxed at every O and about the lowest ionised forms, with metals drawn together, but had no anneal of its own, which may raise the level. A neutral form counts only if it keeps its electrons, though one that gives them to the conduction band may lie lower. A minimum or a hop wasn't kept if its atoms that move over 0.5 Å (16 or more, for a neutral form) form a chain across the cell, and so join their own images. A glass can relax for good when it's disturbed. So at low or limiting minima the defect was undone and the film relaxed, and any gain of over 0.05 eV was added back there, and at each minimum that is nearer to that film than to the first. That test can miss a gain, so a low site may still owe some of its depth to one. It can also find a gain that a form hadn't taken, which puts that form too high. A vacancy's O was put back in its own place and in other holes, 24 of them for the lowest sites. Hops between those minima were then tried in rounds, the likeliest to carry the flow first, by nudged elastic bands, and each saddle was converged and relaxed down both sides. It gets the lesser of their gains, and lies no lower than either. A converged elastic band also joins its own ends, at its top, and a low one that failed to was run longer, with twice the images. A band can step over a narrow saddle or a gain, or pass through a minimum or a hop that spans the cell, and so may join its ends too low. A minimum's chain across the cell was counted from the first film. But once the search had ended, up to two refused minima of charge +2 were tested further, if they lay over 0.05 eV under the lowest and had no chain as counted from a film that had relaxed for good. Each was kept if it stayed that low after more tests for a gain, and also after allowing for its change against plain vacancies in a cell four times as large. A gain that those tests found was also added back at any kept minimum that is nearer to its film than to every earlier one. The long-range barrier is the top of the lowest way that was found from a site to its own periodic image, over the cell's lowest site, without the zero-point energy. The diffusivity D is that of one defect in equilibrium on the whole periodic network, as the mean of three axes. The search aims at the lowest way in any direction, so D is often that of one channel, which repeats from cell to cell. Rates are from harmonic transition-state theory with quantum modes and no thermal expansion, times Skodje and Truhlar's tunnelling factor for a parabolic barrier. A prefactor is one saddle's rate divided by exp(−barrier/kT), so it includes the zero-point energy, which the barrier leaves out. Every method's rate has r²SCAN's prefactor, in which any other mode within 15 cm⁻¹ of zero counts as 15. The modes are the whole cell's, at the search's settings. A site's share of the time includes its vibrations' free energy, and a rate from the lowest site counts only for that site's share. Only the sites and saddles that matter most were converged at 540 eV, and have their own hybrids and modes. The rest keep the search's energies, moved as those moved on average, though a hybrid can reorder them by a few tenths of an eV. A linear fit of ours, of the hybrids' energies to interatomic distances, then picked any further minima of charge +2 that a hybrid might put under the lowest, and up to three of those were converged too. One was passed over if it lay in another relaxed film, or if its own or a neighbour's undoing showed a gain in r²SCAN, or by that fit one of over half its depth in a hybrid. No value is the fit's. It also picked saddles to converge, where their assumed heights made a hybrid's way across seem too low or too high. A step's free energy is never taken as lower than that of either end. Where unconverged minima more than halved D in that way, the weightiest were converged too. A missed hop would make D too low, and a missed deeper site too high. A real film also has rarer and deeper sites than one cell, and other defects that trap, so fewer defects should move more slowly there. A formation energy has the Fermi level at the same method's conduction edge, with the atoms at rest, counts O from ½O₂ and H from ½H₂, and has Kumagai and Oba's correction for a charge's images, as the mean over the cell's converged structures at that charge. The level is the Fermi level at which the lowest forms that were found at the two charges tie, wherever they lie in the cell. It's counted from that edge, so one in the gap is negative. D is the vacancy's, as the net flow of O that it carries, and not a tracer's. D at the edge is for the Fermi level at the conduction edge, if the ionised vacancy freely becomes the cell's lowest neutral one, which is assumed not to move. That one's hops would raise it, and a lower neutral form would lower it. It leaves out the charge +1, and the change in vibrations between those two. In, Ga and Zn count as bonded to O within 2.65, 2.35 and 2.5 Å, and to H within 2.45, 2.2 and 2.25. A bond to O is broken or made if it passes that by 0.15 Å on both sides.", "film's_making": "The film is modelled by 7 cubic, periodic and stoichiometric cells of 162 atoms, with no surface and no hydrogen of their own. A learned potential cooled each from a melt, at 10 K/ps from 1,900 to 700 K, at no pressure. 3 more of this film's cells were dropped for beginning to crystallise. r²SCAN relaxed the cells to zero pressure, though a cube keeps a shear stress of about 1 GPa, and aged them: it put a vacancy (neutral, and +2) or a proton at each O, or a hydride beside each metal atom, relaxed, undid that and relaxed again, and kept any form that was over 0.04 eV lower with no O–O or metal–metal bond. A wider search can still find lower ones. A sputtered or ALD film isn't made so, and its structure may differ.", "known_errors": "An ionised vacancy's change fills much of so small a cell, so one cell's figures are rough. In six cells of different compositions, r²SCAN's search went on with more starts at every O, about 65% more hops and a longer anneal at 1,000 K. That found a lower way across in three, by 0.10 to 0.32 eV, and moved the barrier by 0.13 eV (root mean square; 9%) and D at 300 °C by 0.9 of a decade. In 12 cells the lowest site and the two weightiest saddles were converged again in a cell eight times as large, in r²SCAN at the lower cutoff and with no new search. The heights of 19 saddles moved by 0.27 eV (root mean square; 19% of the mean barrier), and by up to 0.8, while 5 didn't converge. None of those cells was of lowered density. A minimum that is nearer to several relaxed films than to the first takes the greatest of their gains, which may be too much. At the search's own sites every method takes r²SCAN's gain, which the lowest has in about a third of the cells. Some of a site's depth in a hybrid may be a gain of the film's that r²SCAN lacks. The remaining tests were of single hops in such films. At the full cutoff and with opposite finite differences, 12 hops' r²SCAN prefactors moved by 0.08 of a decade (root mean square; 20%), but the harmonic approximation itself wasn't tested. At the same structures, 31 r²SCAN barriers differed in VASP by 0.05 eV (root mean square; 6%). Against the RPA at the same structures, 36 barriers of defects with H were on average 12% lower in r²SCAN, and 7 to 8% in HSE06 and DD-PBE0, while HISS's scattered by 12%. For 24 of bare vacancies, the root mean square difference was 5% in HSE06 and DD-PBE0, 10% in r²SCAN and 14% in HISS.", "lab_check": "We found no measured barrier or rate that is known to be this defect's, so these values are unchecked. Models of films' anneals and transistors' drift that were built on like calculations have missed their tests against measurements.", "cell": {"name": "cell 5", "atoms": "In24 Ga12 Zn36 O90", "side_Å": 12.71, "film's_density_g/cm³": 6.06, "defects_per_cm³": "5e+20"}, "search": "660 relaxations and 630 tried hops gave 519 minima and 324 saddles that were kept. Of those, 8 sites and 10 tops were converged at 540 eV and kept, which in r²SCAN at 300 °C have 91% of the defect's time and 94% of the resistance. The main ones are given.", "lowest_sites": [{"site": "O 84 (Ga2Zn)", "film's_change": {"furthest_move": "O by 1.68 Å", "move_over_0.5_Å": "5 O, 2 Zn and 2 Ga", "bonds_broken": "1 Ga–O and 3 Zn–O", "bonds_made": "2 Ga–O and 3 Zn–O"}, "over_the_lowest_eV": {"r²SCAN": 0.0, "HSE06": 0.01, "DD-PBE0": 0.02, "HISS": 0.07, "HSE06, relaxed": 0.0}, "share_of_the_defect's_time_in_r²SCAN": {"100 °C": "64%", "400 °C": "27%"}}, {"site": "O 84 (Ga2Zn)", "film's_change": {"furthest_move": "O by 1.70 Å", "move_over_0.5_Å": "5 O, 1 Zn and 2 Ga", "bonds_broken": "1 Ga–O and 2 Zn–O", "bonds_made": "2 Ga–O and 2 Zn–O"}, "over_the_lowest_eV": {"r²SCAN": 0.03, "HSE06": 0.0, "DD-PBE0": 0.0, "HISS": 0.0, "HSE06, relaxed": 0.0}, "share_of_the_defect's_time_in_r²SCAN": {"100 °C": "18%", "400 °C": "12%"}}], "lowest_way_across_in_r²SCAN": {"steps": 14, "sites": "O 146 (In3Ga), O 136 (In2Zn), O 74 (In2Ga), O 140 (In2Zn), O 130 (InGa2), O 84 (Ga2Zn), O 130 (InGa2), O 146 (In3Ga)"}, "limiting_steps": [{"step": "O moves into the vacancy", "top": "a saddle", "sites": ["InGa2", "In2Zn2"], "O_moves_Å": 1.67, "film's_change": {"furthest_move": "O by 1.67 Å", "move_over_0.5_Å": "2 O, 1 Zn and 1 In", "bonds_broken": "1 In–O", "bonds_made": "1 In–O and 1 Zn–O"}, "moving_O's_metals": "Zn at 1.85 Å (4 O), Zn at 1.87 Å (4 O)", "atoms_within_3.5_Å_of_the_moving_O_xyz": "O 0.00 0.00 0.00; Zn 1.20 0.43 1.34; Zn -1.84 -0.30 -0.09; In 0.22 -2.49 1.14; In -0.75 2.23 -1.46; O 0.37 -1.20 2.69; O 2.96 -0.04 0.29; O -2.56 1.56 -0.27; O -2.18 -1.12 -1.86; O 2.02 -1.38 -2.08; O 0.57 1.44 -2.91; O -2.66 -0.24 1.96", "imaginary_wavenumber_cm⁻¹": 206, "over_the_lowest_site_eV": {"r²SCAN": 1.52, "HSE06": 1.67, "DD-PBE0": 1.69, "HISS": 2.01, "HSE06, relaxed": 1.66}, "prefactor_from_r²SCAN's_lowest_site_THz": {"100 °C": 71.0, "200 °C": 62.0, "300 °C": 58.0, "400 °C": 55.0}, "share_of_the_network's_resistance_in_r²SCAN": {"100 °C": "69%", "400 °C": "70%"}}, {"step": "O moves into the vacancy", "top": "a saddle", "sites": ["InGa2", "In3Ga"], "O_moves_Å": 2.14, "film's_change": {"furthest_move": "O by 2.14 Å", "move_over_0.5_Å": "3 O and 1 In", "bonds_broken": "1 In–O and 1 Zn–O", "bonds_made": "2 In–O and 1 Zn–O"}, "moving_O's_metals": "Ga at 1.76 Å (4 O), In at 1.97 Å (5 O)", "atoms_within_3.5_Å_of_the_moving_O_xyz": "O 0.00 0.00 0.00; Ga -1.46 -0.76 -0.64; In 1.32 1.13 -0.93; O 2.13 1.35 1.12; O -1.69 -2.24 0.47; O -1.75 -0.68 -2.44; O -3.09 0.26 -0.52; O 0.59 3.13 -1.01; O 1.20 0.63 -3.16", "imaginary_wavenumber_cm⁻¹": 81, "over_the_lowest_site_eV": {"r²SCAN": 1.41, "HSE06": 1.37, "DD-PBE0": 1.37, "HISS": 1.44, "HSE06, relaxed": 1.39}, "prefactor_from_r²SCAN's_lowest_site_THz": {"100 °C": 0.86, "200 °C": 0.99, "300 °C": 1.1, "400 °C": 1.1}, "share_of_the_network's_resistance_in_r²SCAN": {"100 °C": "28%", "400 °C": "10%"}, "sets_the_barrier_in": ["r²SCAN", "HSE06", "DD-PBE0", "HISS", "HSE06, relaxed"]}, {"step": "O moves into the vacancy", "top": "a saddle", "sites": ["In2Zn", "InGa2"], "O_moves_Å": 2.01, "film's_change": {"furthest_move": "O by 2.01 Å", "move_over_0.5_Å": "5 O, 1 In and 1 Zn", "bonds_broken": "4 In–O and 1 Zn–O", "bonds_made": "2 In–O and 2 Zn–O"}, "moving_O's_metals": "Ga at 1.75 Å (4 O), In at 1.98 Å (6 O)", "atoms_within_3.5_Å_of_the_moving_O_xyz": "O 0.00 0.00 0.00; Ga -1.69 -0.32 -0.30; In 1.25 1.26 -0.87; O -2.01 -1.69 0.93; O 1.87 1.73 1.22; O 2.32 -0.72 -1.73; O -2.92 1.20 -0.33; O -2.42 -0.71 -1.92; In 2.25 -2.33 -0.41; O 2.69 -1.41 1.46; O 0.85 1.20 -3.09", "imaginary_wavenumber_cm⁻¹": 62, "over_the_lowest_site_eV": {"r²SCAN": 1.65, "HSE06": 1.64, "DD-PBE0": 1.64, "HISS": 1.73, "HSE06, relaxed": 1.65}, "prefactor_from_r²SCAN's_lowest_site_THz": {"100 °C": 24.0, "200 °C": 27.0, "300 °C": 30.0, "400 °C": 31.0}, "share_of_the_network's_resistance_in_r²SCAN": {"100 °C": "0%", "400 °C": "5%"}}], "long-range_barrier_eV": {"r²SCAN": 1.41, "HSE06": 1.37, "DD-PBE0": 1.37, "HISS": 1.44, "HSE06, relaxed": 1.39}, "its_range_across_methods": {"eV": 0.07, "percent_of_their_mean": 5}, "that_barrier_plus_the_lowest_site's_formation_energy_eV": {"r²SCAN": 2.95, "HSE06": 3.1, "DD-PBE0": 3.79, "HISS": 4.03, "HSE06, relaxed": 3.18}, "plainly_relaxed_vacancies_over_the_lowest_site_in_r²SCAN_eV": {"least": 0.03, "median": 1.57}, "level_(+2/0)_between_the_lowest_forms,_from_the_conduction_edge_eV": {"r²SCAN": 0.5, "HSE06": 0.3, "DD-PBE0": -0.04, "HISS": 0.02, "HSE06, relaxed": 0.27}, "diffusivity": {"100 °C": {"log10_of_D_in_cm²/s": {"r²SCAN": -21.0, "HSE06": -20.9, "DD-PBE0": -20.9, "HISS": -21.7, "HSE06, relaxed": -21.3}, "range_in_decades": 0.7, "log10_of_D_at_the_edge": {"r²SCAN": -21.0, "HSE06": -20.9, "DD-PBE0": -21.8, "HISS": -21.7, "HSE06, relaxed": -21.3}}, "200 °C": {"log10_of_D_in_cm²/s": {"r²SCAN": -16.9, "HSE06": -17.0, "DD-PBE0": -17.0, "HISS": -17.5, "HSE06, relaxed": -17.3}, "range_in_decades": 0.7, "log10_of_D_at_the_edge": {"r²SCAN": -16.9, "HSE06": -17.0, "DD-PBE0": -17.6, "HISS": -17.6, "HSE06, relaxed": -17.3}}, "300 °C": {"log10_of_D_in_cm²/s": {"r²SCAN": -14.2, "HSE06": -14.5, "DD-PBE0": -14.5, "HSE06, relaxed": -14.6}, "range_in_decades": 0.6, "log10_of_D_at_the_edge": {"r²SCAN": -14.2, "HSE06": -14.5, "HSE06, relaxed": -14.6}}, "400 °C": {"log10_of_D_in_cm²/s": {"r²SCAN": -12.4, "HSE06": -12.6, "DD-PBE0": -12.6, "HISS": -12.9, "HSE06, relaxed": -12.7}, "range_in_decades": 0.6, "log10_of_D_at_the_edge": {"r²SCAN": -12.4, "HSE06": -12.6, "DD-PBE0": -12.9, "HISS": -13.0, "HSE06, relaxed": -12.7}}}, "Arrhenius_fit_of_D": {"activation_energy_eV": {"r²SCAN": 1.44, "HSE06": 1.38, "DD-PBE0": 1.37, "HISS": 1.45, "HSE06, relaxed": 1.42}, "log10_of_D0_in_cm²/s": {"r²SCAN": -1.6, "HSE06": -2.4, "DD-PBE0": -2.4, "HISS": -2.1, "HSE06, relaxed": -2.1}}, "notes": ["The defect was undone at 36 minima of charge +2, and the film gained under 0.05 eV at each."], "run_times": ["rough r²SCAN relaxations of a search, in our DFT code, 134 runs (162 atoms): 56 to 1,661 s each on 4 vCPUs (AMD EPYC, Intel Xeon).", "rough r²SCAN searches for saddles, from guesses or nudged elastic bands, with their descents, in our DFT code, 420 runs (161 atoms): 121 to 4,319 s each on 4 vCPUs (AMD EPYC, Intel Xeon).", "r²SCAN relaxation and single point, in our DFT code, 10 runs (161 atoms): 154 to 608 s each on 8 vCPUs (AMD EPYC, Intel Xeon).", "single points in HSE06, DD-PBE0, HISS, with the search for lower states, in our DFT code, 18 runs (161 atoms): 39 to 71 s each on one H100.", "HSE06 relaxation and single point, in our DFT code, 10 runs (161 atoms): 23 to 29 s each on one H100.", "the whole cell's rough r²SCAN force constants, by finite differences, in our DFT code, 16 runs (161 atoms): 126 to 179 s each on one H100.", "r²SCAN saddle search and single point, in our DFT code, 8 runs (161 atoms): 154 to 499 s each on 8 vCPUs (AMD EPYC, Intel Xeon).", "HSE06 saddle search and single point, in our DFT code, 8 runs (161 atoms): 29 to 41 s each on one H100.", "the molecule O₂ in each method, in our DFT code (2 atoms): 46 s on one H200."]}